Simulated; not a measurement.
{"material": "P6₃/mmc Pm(0001) on F-43m SiC(110)", "family": "metals on semiconductors and insulators", "design": {"substrate": "SiC", "film": "Pm", "fit": 1}, "method": "One abrupt interface between two stoichiometric slabs in vacuum, at 0 K, with the film strained to the substrate. Indices are on the axes of each space group's standard setting. Each crystal was relaxed beforehand in r²SCAN+rVV10 in VASP. The learned potential PET-MAD ranked its faces and endings, and with D3 chose the arrangement, and but for magnetic metals and some other magnets set the film's thinning and inner displacements and each slab's far face, which DFT holds as they are. r²SCAN+rVV10 in our DFT code (PAW, 480 eV, dipole correction) relaxed up to 6 Å on each side of the interface, and the same atoms of each slab alone, for up to three pairs of endings. The values are those of the pair with the highest work of separation less the cost of its two cuts, which is the potential's less what the bare slabs gain in DFT. Band edges are those of the unstrained bulk crystals in HSE06, plus any spin–orbit shift from r²SCAN in VASP, lined up by the atoms' potentials in each slab's middle, and followed to the interface along any field there.", "check_against_measurements": {"summary": "The barriers were compared with published measurements on 249 pairs, whatever face was measured and with a pair's two barriers related by its measured gap, and were 0.45 eV off for electrons and 0.53 for holes (root mean square), with the largest misses on wide gaps. Their differences between two substrates under one metal beat predicting none, though for electrons only narrowly without the gaps of over 5 eV, but those between two metals on one substrate didn't: they were 0.44 eV off against 0.38, though 70% of those measured at 0.2 eV or more had the right sign. The works were compared with those of 62 pairs, mostly from liquid drops on ceramics or glass and then raised by 28% (the median by which the solid metals' calculated surface energies exceed their liquids' measured surface tensions), and were 0.76 J/m² too high on average, most of all on nitrides, SiC and diamond, and their differences were worse than predicting none (1.04 against 0.54 J/m²). The dipole is unchecked. Where two metals' barriers were calculated to differ by 0.65 eV or more, the measured difference was typically a third of that, so a ranking of metals is the calculation's, and may not hold in real contacts. The 25 electron barriers that were calculated at 0.6 eV or less, with 1.5 eV or more for holes, were 0.5 eV too low on average. About a fifth of the library was added after this comparison: most of its magnets, ordered alloys and semimetals, every crystal of over 24 atoms, and those with Pr, Nd or a noble gas. Eleven electron barriers with those metals, seven of them Cr's, were then 0.77 eV off, or 0.43 without Cr on BN, which was 2.2 eV too low. Three more were stopped unfinished.", "properties": {"electron barrier": {"bar": "missed, with an error in a change of substrate of 0.63 eV, against a bar of 0.40 and 1.31 for predicting no change", "least_change_taken_as_resolved": "0.65 eV"}, "hole barrier": {"bar": "missed, with an error in a change of substrate of 0.80 eV, against a bar of 0.40 and 1.71 for predicting no change", "least_change_taken_as_resolved": "0.8 eV"}}, "failed": {"a barrier's change between two metals on one substrate": "an error of 0.44 eV, against a bar of 0.40 and 0.38 for predicting no change", "work of separation": "an error in a change of 1.04 J/m², against a bar of 0.45 and 0.54 for predicting no change"}}, "known_limit": "Against measurements of liquid metals on crystals with a gap, this method's works of separation did worse than predicting no change. They are those of ideal, clean faces, and can be many times the measured ones, above all on diamond, SiC and nitrides. Our DFT code often warns that a k-mesh, which is shifted off Γ, lacks the crystal's symmetry. For 107 bulk crystals with that warning, the HSE06 gaps were within 0.1 eV of VASP's. Its effect on the slabs is untested.", "warnings": ["The 4f electrons of Pm are held in the core, as for a trivalent atom, by pslibrary's PAW files with an added f projector that was set by agreement with VASP.", "Nothing tests how far the two crystals would react in time, or whether this interface could be grown. Other faces, endings or oxygen contents can give very different values."], "caution": "Some of these results are doubtful; see the notes after them.", "substrate": {"formula": "SiC", "space_group": "F-43m", "lattice_lengths_A": [4.35, 4.35, 4.35], "face": "(110)", "cells_in_the_ending": 1, "outer_planes_before_relaxing": "SiC, SiC at 1.5 Å", "on_the_relaxed_bare_face": "each element's outermost atom lies at a depth of 0.0 Å for C and 0.2 Å for Si", "hse06_gap_eV": 2.22, "r2scan_rvv10_gap_without_spin_orbit_coupling_eV": 1.68, "spin_orbit_coupling_included": false, "bare_ionisation_energy_eV": 6.72, "bare_electron_affinity_eV": 4.5}, "film": {"formula": "Pm", "space_group": "P6_3/mmc", "lattice_lengths_A": [3.66, 3.66, 11.747], "face": "(0001)", "cells_in_the_ending": 1, "outer_planes_before_relaxing": "Pm, Pm at 2.9 Å", "note": "The lattice lengths are the unstrained crystal's, and the bare levels the strained film's.", "bare_work_function_eV": 3.38}, "fit": "7 cells of Pm(0001) on 6 of SiC(110), with [1-100] along [1-10], in 80.3 Å² and 172 atoms; the film is strained by +1.9% and −3.0% in the plane and +0.8% along its normal", "values": {"electron_barrier_eV": 0.83, "hole_barrier_eV": 1.4, "work_of_separation_J_per_m2": 3.36, "shortest_distance_across_A": 2.32, "interface_dipole_eV": -1.95}, "standard_errors": {}, "definitions": {"electron_barrier_eV": "The substrate's conduction edge less the Fermi level.", "hole_barrier_eV": "The Fermi level less the substrate's valence edge.", "work_of_separation_J_per_m2": "The energy to part the interface into two relaxed slabs, with the film still strained.", "shortest_distance_across_A": "The shortest distance between an atom of the substrate and one of the film.", "interface_dipole_eV": "How far joining raises the film's levels against the substrate's, from where a common vacuum level puts them."}, "search": ["the learned potential PET-MAD, with D3's dispersion, relaxed 32 placings, and has a work of separation of 3.01 J/m² for this one", "SiC ends, before relaxing and in one cell of its face, in SiC, SiC at 1.5 Å", "Pm ends, before relaxing and in one cell of its face, in Pm, Pm at 2.9 Å", "the potential has no spin, and was given La in place of Pm"], "other_endings": [], "bonding": "shortest distance across 2.32 Å (Pm–C, the film's atom first); contacts within 1.17 times their covalent radii and 0.7 Å of both atoms' shortest: Pm–C 10.0 per nm² at 2.32–2.95 Å, Pm–Si 12.5 per nm² at 2.92–3.03 Å", "structure": {"cell_A": [[-6.152, 0.0, 0.0], [-3.076, -13.051, 0.0], [0.0, 0.0, 43.2]], "symbols": "Si C Si C Si C Si C Si C Si C Si C Si C Si C Si C Si C Si C Si C Si C Si C Si C Si C Si C Si C Si C Si C Si C Si C Si C Si C Si C Si C Si C Si C Si C Si C Si C Si C Si C Si C Si C Si C Si C Si C Si C Si C Si C Si C Si C Si C Si C Si C Si C Si C Si C Si C Si C Si C Si C Si C Si C Si C Si C Si C Si C Si C Si C Si C Si C Si C Si C Si C Si C Si C Si C Si C Si C Pm Pm Pm Pm Pm Pm Pm Pm Pm Pm Pm Pm Pm Pm Pm Pm Pm Pm Pm Pm Pm Pm Pm Pm Pm Pm Pm Pm", "substrate_atoms": 144, "positions_from_the_learned_potential_A": [[-4.62, -6.75, 7.8], [-6.15, -7.57, 7.56], [-6.15, -8.7, 9.03], [-4.62, -5.41, 9.07], [-4.62, -6.53, 10.64], [-6.15, -7.62, 10.61], [-6.15, -8.7, 12.15], [-4.62, -5.43, 12.15], [-4.61, -6.53, 13.69], [-6.15, -7.61, 13.69], [-6.15, -8.7, 15.23], [-4.61, -5.44, 15.23], [-4.61, -6.53, 16.76], [-6.15, -7.61, 16.76], [-6.15, -8.7, 18.3], [-4.61, -5.44, 18.3], [-4.61, -6.53, 19.84], [-6.15, -7.61, 19.84], [-6.15, -8.7, 21.38], [-4.61, -5.45, 21.37], [-4.61, -6.52, 22.92], [-6.15, -7.6, 22.92], [-6.14, -8.78, 24.41], [-4.61, -5.37, 24.38], [-4.62, -2.4, 7.8], [-6.15, -3.22, 7.56], [-6.15, -4.35, 9.03], [-4.62, -1.06, 9.07], [-4.62, -2.18, 10.64], [-6.15, -3.27, 10.61], [-6.15, -4.35, 12.15], [-4.62, -1.08, 12.15], [-4.61, -2.18, 13.69], [-6.15, -3.26, 13.69], [-6.15, -4.35, 15.23], [-4.61, -1.09, 15.23], [-4.61, -2.18, 16.76], [-6.15, -3.26, 16.76], [-6.15, -4.35, 18.3], [-4.61, -1.09, 18.3], [-4.61, -2.18, 19.84], [-6.15, -3.27, 19.84], [-6.15, -4.35, 21.37], [-4.62, -1.09, 21.38], [-4.62, -2.15, 22.95], [-6.15, -3.24, 22.9], [-6.18, -4.38, 24.4], [-4.62, -1.04, 24.49], [-7.69, -6.75, 7.8], [-3.08, -7.57, 7.56], [-3.08, -8.7, 9.03], [-1.54, -5.41, 9.07], [-1.54, -6.53, 10.64], [-3.08, -7.62, 10.61], [-3.08, -8.7, 12.15], [-1.54, -5.43, 12.15], [-7.69, -6.53, 13.69], [-3.08, -7.61, 13.69], [-3.08, -8.7, 15.23], [-1.54, -5.44, 15.23], [-1.54, -6.53, 16.76], [-3.08, -7.61, 16.76], [-3.08, -8.7, 18.3], [-1.54, -5.44, 18.3], [-1.54, -6.52, 19.85], [-3.07, -7.61, 19.84], [-3.07, -8.7, 21.38], [-1.54, -5.44, 21.39], [-7.69, -6.53, 22.96], [-3.07, -7.6, 22.93], [-3.09, -8.78, 24.41], [-1.53, -5.46, 24.47], [-1.54, -2.4, 7.8], [-3.08, -3.22, 7.56], [-3.08, -4.35, 9.03], [-1.54, -1.06, 9.07], [-1.54, -2.18, 10.64], [-3.08, -3.27, 10.61], [-3.08, -4.35, 12.15], [-1.54, -1.08, 12.15], [-1.54, -2.18, 13.69], [-3.08, -3.26, 13.69], [-3.08, -4.35, 15.23], [-1.54, -1.09, 15.23], [-1.54, -2.18, 16.76], [-3.08, -3.26, 16.76], [-3.08, -4.35, 18.3], [-1.54, -1.09, 18.3], [-1.54, -2.18, 19.83], [-3.08, -3.27, 19.84], [-3.08, -4.35, 21.38], [-1.54, -1.09, 21.35], [-1.54, -2.17, 22.89], [-3.08, -3.24, 22.9], [-3.04, -4.39, 24.39], [-1.54, -1.09, 24.35], [-4.62, -11.1, 7.8], [-6.15, -11.92, 7.56], [-6.15, -13.05, 9.03], [-4.62, -9.76, 9.07], [-4.62, -10.88, 10.64], [-6.15, -11.97, 10.61], [-6.15, -13.05, 12.15], [-4.62, -9.78, 12.15], [-4.61, -10.88, 13.69], [-6.15, -11.96, 13.69], [-3.08, 0.0, 15.23], [-4.61, -9.79, 15.23], [-4.61, -10.88, 16.76], [-6.15, -11.96, 16.76], [-3.08, 0.0, 18.3], [-4.61, -9.79, 18.3], [-4.61, -10.88, 19.83], [-6.15, -11.96, 19.83], [-3.08, -0.0, 21.36], [-4.61, -9.78, 21.35], [-4.62, -10.88, 22.87], [-6.15, -11.95, 22.88], [-3.04, -0.05, 24.37], [-4.62, -9.8, 24.33], [-7.69, -11.1, 7.8], [-3.08, -11.92, 7.56], [-3.08, -13.05, 9.03], [-7.69, -9.76, 9.07], [-7.69, -10.88, 10.64], [-3.08, -11.97, 10.61], [-3.08, -13.05, 12.15], [-7.69, -9.78, 12.15], [-7.69, -10.88, 13.69], [-3.08, -11.96, 13.69], [-6.15, 0.0, 15.23], [-7.69, -9.79, 15.23], [-7.69, -10.88, 16.76], [-3.08, -11.96, 16.76], [-6.15, 0.0, 18.3], [-7.69, -9.79, 18.3], [-7.69, -10.87, 19.85], [-3.07, -11.96, 19.83], [-6.15, -0.0, 21.36], [-7.69, -9.79, 21.4], [-7.69, -10.87, 22.97], [-3.08, -11.95, 22.88], [-0.04, -0.04, 24.36], [-7.69, -9.85, 24.55], [-2.76, -8.21, 35.64], [-6.85, -8.2, 32.82], [-7.63, -9.98, 29.78], [-7.69, -8.62, 27.06], [-5.84, -10.07, 35.64], [-3.78, -10.07, 32.82], [-4.47, -11.68, 29.59], [-4.63, -10.63, 26.57], [-2.76, -0.75, 35.64], [-0.7, -0.75, 32.82], [-1.45, -2.48, 29.71], [-1.45, -1.42, 26.75], [-8.92, -11.93, 35.64], [-6.85, -11.93, 32.82], [-4.39, -0.42, 29.48], [-7.68, -12.02, 26.7], [-2.76, -4.48, 35.64], [-6.85, -4.47, 32.82], [-1.58, -6.24, 29.79], [-1.51, -5.0, 27.04], [-5.84, -2.61, 35.64], [-3.78, -2.61, 32.82], [-4.57, -4.03, 29.41], [-4.57, -2.73, 26.53], [-5.84, -6.34, 35.64], [-3.78, -6.34, 32.82], [-4.57, -7.83, 29.47], [-4.6, -6.63, 26.46]], "relaxed_positions_A": [[-4.62, -6.75, 7.8], [-6.15, -7.57, 7.56], [-6.15, -8.7, 9.03], [-4.62, -5.41, 9.07], [-4.62, -6.53, 10.64], [-6.15, -7.62, 10.61], [-6.15, -8.7, 12.15], [-4.62, -5.43, 12.15], [-4.61, -6.53, 13.69], [-6.15, -7.61, 13.69], [-6.15, -8.7, 15.23], [-4.61, -5.44, 15.23], [-4.61, -6.53, 16.76], [-6.15, -7.61, 16.76], [-6.15, -8.7, 18.3], [-4.61, -5.44, 18.3], [-4.61, -6.52, 19.84], [-6.15, -7.61, 19.84], [-6.15, -8.7, 21.38], [-4.61, -5.44, 21.38], [-4.61, -6.52, 22.93], [-6.15, -7.62, 22.94], [-6.12, -8.81, 24.42], [-4.61, -5.37, 24.41], [-4.62, -2.4, 7.8], [-6.15, -3.22, 7.56], [-6.15, -4.35, 9.03], [-4.62, -1.06, 9.07], [-4.62, -2.18, 10.64], [-6.15, -3.27, 10.61], [-6.15, -4.35, 12.15], [-4.62, -1.08, 12.15], [-4.61, -2.18, 13.69], [-6.15, -3.26, 13.69], [-6.15, -4.35, 15.23], [-4.61, -1.09, 15.23], [-4.61, -2.18, 16.76], [-6.15, -3.26, 16.76], [-6.15, -4.35, 18.3], [-4.61, -1.09, 18.3], [-4.61, -2.18, 19.85], [-6.15, -3.27, 19.85], [-6.15, -4.35, 21.39], [-4.61, -1.1, 21.39], [-4.61, -2.14, 22.97], [-6.15, -3.24, 22.94], [-6.2, -4.42, 24.43], [-4.61, -0.98, 24.52], [-7.69, -6.75, 7.8], [-3.08, -7.57, 7.56], [-3.08, -8.7, 9.03], [-1.54, -5.41, 9.07], [-1.54, -6.53, 10.64], [-3.08, -7.62, 10.61], [-3.08, -8.7, 12.15], [-1.54, -5.43, 12.15], [-7.69, -6.53, 13.69], [-3.08, -7.61, 13.69], [-3.08, -8.7, 15.23], [-1.54, -5.44, 15.23], [-1.54, -6.53, 16.76], [-3.08, -7.61, 16.76], [-3.08, -8.7, 18.3], [-1.54, -5.44, 18.3], [-1.54, -6.52, 19.86], [-3.07, -7.61, 19.84], [-3.08, -8.7, 21.38], [-1.54, -5.44, 21.43], [-7.69, -6.55, 22.99], [-3.08, -7.62, 22.94], [-3.1, -8.81, 24.42], [-1.53, -5.54, 24.56], [-1.54, -2.4, 7.8], [-3.08, -3.22, 7.56], [-3.08, -4.35, 9.03], [-1.54, -1.06, 9.07], [-1.54, -2.18, 10.64], [-3.08, -3.27, 10.61], [-3.08, -4.35, 12.15], [-1.54, -1.08, 12.15], [-1.54, -2.18, 13.69], [-3.08, -3.26, 13.69], [-3.08, -4.35, 15.23], [-1.54, -1.09, 15.23], [-1.54, -2.18, 16.76], [-3.08, -3.26, 16.76], [-3.08, -4.35, 18.3], [-1.54, -1.09, 18.3], [-1.54, -2.18, 19.84], [-3.07, -3.27, 19.85], [-3.08, -4.35, 21.4], [-1.54, -1.09, 21.37], [-1.54, -2.18, 22.91], [-3.07, -3.25, 22.94], [-3.02, -4.42, 24.44], [-1.54, -1.09, 24.38], [-4.62, -11.1, 7.8], [-6.15, -11.92, 7.56], [-6.15, -13.05, 9.03], [-4.62, -9.76, 9.07], [-4.62, -10.88, 10.64], [-6.15, -11.97, 10.61], [-6.15, -13.05, 12.15], [-4.62, -9.78, 12.15], [-4.61, -10.88, 13.69], [-6.15, -11.96, 13.69], [-3.08, 0.0, 15.23], [-4.61, -9.79, 15.23], [-4.61, -10.88, 16.76], [-6.15, -11.96, 16.76], [-3.08, 0.0, 18.3], [-4.61, -9.79, 18.3], [-4.61, -10.88, 19.83], [-6.15, -11.96, 19.83], [-3.08, -0.0, 21.36], [-4.61, -9.78, 21.34], [-4.61, -10.9, 22.85], [-6.16, -11.95, 22.88], [-3.02, -0.01, 24.38], [-4.61, -9.85, 24.33], [-7.69, -11.1, 7.8], [-3.08, -11.92, 7.56], [-3.08, -13.05, 9.03], [-7.69, -9.76, 9.07], [-7.69, -10.88, 10.64], [-3.08, -11.97, 10.61], [-3.08, -13.05, 12.15], [-7.69, -9.78, 12.15], [-7.69, -10.88, 13.69], [-3.08, -11.96, 13.69], [-6.15, 0.0, 15.23], [-7.69, -9.79, 15.23], [-7.69, -10.88, 16.76], [-3.08, -11.96, 16.76], [-6.15, 0.0, 18.3], [-7.69, -9.79, 18.3], [-7.69, -10.87, 19.85], [-3.07, -11.96, 19.83], [-6.15, -0.01, 21.36], [-7.69, -9.78, 21.4], [-7.69, -10.86, 22.97], [-3.07, -11.94, 22.87], [-0.05, -0.01, 24.37], [-7.69, -9.85, 24.58], [-2.53, -8.37, 35.51], [-6.62, -8.36, 32.69], [-7.7, -10.19, 29.8], [-7.69, -8.35, 26.85], [-5.61, -10.23, 35.51], [-3.54, -10.23, 32.69], [-4.6, -12.03, 29.74], [-4.62, -10.59, 26.53], [-2.53, -0.91, 35.51], [-0.46, -0.91, 32.69], [-1.55, -2.68, 29.92], [-1.53, -1.18, 26.73], [-8.68, -12.09, 35.51], [-6.62, -12.09, 32.69], [-4.6, -0.89, 29.58], [-7.7, -12.01, 26.58], [-2.53, -4.64, 35.51], [-6.62, -4.63, 32.69], [-1.55, -6.45, 29.89], [-1.52, -4.7, 27.02], [-5.61, -2.77, 35.51], [-3.54, -2.77, 32.69], [-4.57, -4.58, 29.55], [-4.6, -2.79, 26.3], [-5.61, -6.5, 35.51], [-3.54, -6.5, 32.69], [-4.57, -8.31, 29.57], [-4.61, -6.72, 26.33]], "largest_force_eV_per_A": 0.069}, "notes_on_the_results": {"warnings": ["Alone, the slab of SiC has states deep in its gap, as a face that isn't fully reconstructed does. Its bare levels, the dipole and the work may therefore be far from a real surface's, and so may the line-up where the crystals hardly bond.", "The joined cell has rearranged, moving an atom of Pm in Pm by 1.4 Å, and another search could end elsewhere."]}, "run_times": ["structure search with the learned potential PET-MAD and D3 (172 atoms): 787 s on 16 vCPUs (AMD EPYC).", "r²SCAN+rVV10 potentials and edges of a bulk crystal in our DFT code (2 atoms): 6 s on 16 vCPUs (Intel Xeon).", "HSE06 band edges of a bulk crystal in our DFT code (2 atoms): 8 s on 16 vCPUs (Intel Xeon).", "r²SCAN+rVV10 relaxation of a slab in our DFT code, 3 runs (144 to 172 atoms): 105 to 1,139 s each on 16 vCPUs (AMD EPYC).", "r²SCAN+rVV10 single point of a slab in our DFT code, 2 runs (144 to 172 atoms): 171 to 313 s each on 16 vCPUs (AMD EPYC).", "r²SCAN+rVV10 relaxation of a slab in our DFT code (28 atoms): 284 s on 16 vCPUs (AMD EPYC).", "r²SCAN+rVV10 single point of a slab in our DFT code (28 atoms): 170 s on 16 vCPUs (Intel Xeon)."]}